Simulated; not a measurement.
{"series": "Adsorption of ethyl compounds, EtX, on fluorinated wurtzite ZnO(10-10), with 11.9 F per nm²", "what_changes": "the head group X", "about": "These values are gathered from the members' own records, and the series may have further members that aren't given here. A pair of members is compared in the methods that have both. The methods disagree on it if two put it in opposite orders, each by more than any stated margin, and it's otherwise too close to tell if one is within that margin. Signs are counted likewise. A percentage is null where the mean size is within the margin. Agreement between methods doesn't show that they're right.", "quantities": [{"quantity": "adsorption energy, in eV", "methods_and_checks": ["Plane-wave PAW DFT, with one adsorbate in a periodic slab's cell. A learned potential proposed the poses, r²SCAN+rVV10 relaxed the best, and the other functionals took its lowest structure, which they relaxed again on metals and left as it was elsewhere, so another form may be lower in them. Each value is for the lowest structure found in which the adsorbate stays whole, counted from the clean slab and the free adsorbate, and is negative for binding. A member that reacted in every start, or in effect in its lowest structure, is missing. Reactions weren't searched for and no barrier was calculated, so a member with no remark on a lower product may be only metastable too. Members can also differ in their cell, as each one's coverage shows, and unlike surfaces in their slab's thickness and in how fully they're ended."], "members": [{"member": "C2H6", "note": "0.7 per nm²; no bond to the surface; counted from a metastable form of the clean slab; its class is unchecked against measurements", "r²SCAN+rVV10": -0.3, "rev-vdW-DF2": -0.21, "RPBE-D3": -0.28, "HSE06-D3": -0.27, "ωB97M-V": -0.28}, {"member": "EtOH", "note": "0.7 per nm²; O bonded to the surface's Zn at 2.01 Å, hydrogen-bonded; counted from a metastable form of the clean slab; its class is unchecked against measurements", "r²SCAN+rVV10": -1.13, "rev-vdW-DF2": -0.93, "RPBE-D3": -0.89, "HSE06-D3": -0.98, "ωB97M-V": -1.03}, {"member": "EtSH", "note": "0.7 per nm²; S bonded to the surface's Zn at 2.33 Å, with 1 Zn–O bond of the slab opened; counted from a metastable form of the clean slab; its class is unchecked against measurements", "r²SCAN+rVV10": -1.16, "rev-vdW-DF2": -1.09, "RPBE-D3": -1.07, "HSE06-D3": -1.1, "ωB97M-V": -1.1}], "agreement": {"margin": 0.05, "all methods": {"on_each_member's_sign": {"agree": 3, "disagree": 0}, "on_each_pair's_order": {"agree": 2, "disagree": 0, "too_close_to_tell": 1}}, "rev-vdW-DF2 against r²SCAN+rVV10": {"on_each_member's_sign": {"agree": 3, "disagree": 0}, "on_each_pair's_order": {"agree": 2, "disagree": 0, "too_close_to_tell": 1}, "mean_difference": 0.12, "mean_absolute_difference_as_percent_of_the_mean_size": 13.9, "mean_absolute_difference_in_changes_between_members_as_percent_of_their_mean_size": 15.1}, "RPBE-D3 against r²SCAN+rVV10": {"on_each_member's_sign": {"agree": 3, "disagree": 0}, "on_each_pair's_order": {"agree": 2, "disagree": 0, "too_close_to_tell": 1}, "mean_difference": 0.117, "mean_absolute_difference_as_percent_of_the_mean_size": 13.5, "mean_absolute_difference_in_changes_between_members_as_percent_of_their_mean_size": 25.6}, "HSE06-D3 against r²SCAN+rVV10": {"on_each_member's_sign": {"agree": 3, "disagree": 0}, "on_each_pair's_order": {"agree": 2, "disagree": 0, "too_close_to_tell": 1}, "mean_difference": 0.08, "mean_absolute_difference_as_percent_of_the_mean_size": 9.3, "mean_absolute_difference_in_changes_between_members_as_percent_of_their_mean_size": 14.0}, "ωB97M-V against r²SCAN+rVV10": {"on_each_member's_sign": {"agree": 3, "disagree": 0}, "on_each_pair's_order": {"agree": 2, "disagree": 0, "too_close_to_tell": 1}, "mean_difference": 0.06, "mean_absolute_difference_as_percent_of_the_mean_size": 6.9, "mean_absolute_difference_in_changes_between_members_as_percent_of_their_mean_size": 9.3}}}]}